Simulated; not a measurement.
{"formula": "YTaN2", "space_group": "P6_3/mmc", "property": "orbital make-up of the electronic states", "method": {"name": "r²SCAN, with Löwdin's projections of the states", "program": "our DFT code", "known_error": "In our tests on 61 crystals, our DFT code and VASP agreed within 0.05 eV on a centre and 1 point on a share nine times in ten, but another choice of orbitals often changes a share by 10 to 60% of itself, and typically moves a centre by 0.1 eV, or by 0.3 for an early metal's d and 0.7 for a metal's p."}, "notes": ["Our DFT code projects the states on free atoms' orbitals, made orthogonal by Löwdin's method, and our own script averages over energy, so counts and shares are approximate.", "A shell's centre is the mean energy of the middle 80% of its filled states, over all its element's atoms, and its marks are the means around their 10% and 90% points. Its count includes its share of the bonds, so a formally empty shell has one too.", "What a shell has below the lowest energy that is counted, as in the 2s bands of N, O and F, is left out, so its count can be short.", "Energies are from the Fermi level, and states are counted down to −12 eV. A shell may have gaps between its marks, so its centre is a mean and needn't be a level. Weight in a distant band can pull a mark far out, and the centre too.", "Densities of states are of both spins, and are converged to about 5%, except beside narrow peaks and in dips. Those at the Fermi level are averaged over about 0.1 eV, so beside a steep edge they take in its tail.", "The rest of the states lies in shells that aren't named, such as most elements' outer s, or in no orbital, as between the atoms. Most metals' empty p shells aren't projected on, so their neighbours' counts and shares take in part of that weight.", "The d shell of Y is wide enough to take in part of the neighbours' states, so its weight in the filled states and at the Fermi level can be too high.", "These states are calculated without spin–orbit coupling, which would split Ta 5d."], "caution": "The crystal's structure or ground state is in some doubt; see the notes after the results.", "values": {"filled_shells": {"Y 4d": {"electrons_per_atom": 1.6, "centre_eV": -4.86, "lower_mark_eV": -7.1, "upper_mark_eV": -1.9}, "Ta 5d": {"electrons_per_atom": 3.3, "centre_eV": -4.01, "lower_mark_eV": -6.9, "upper_mark_eV": -1.1}, "N 2p": {"electrons_per_atom": 4.1, "centre_eV": -5.27, "lower_mark_eV": -7.0, "upper_mark_eV": -3.5}}, "states_at_the_fermi_level_per_eV_per_atom": 0.023, "mean_states_per_eV_per_atom_in_ranges_from_the_fermi_level": {"−1.5 to 0 eV": 0.16, "−0.3 to 0 eV": 0.015, "0 to 0.3 eV": 0.035, "0 to 1.5 eV": 0.28}, "shares_at_the_fermi_level_percent": {"Y 4d": 50, "Ta 5d": 24, "N 2p": 20, "the rest": 6}, "states_at_the_fermi_level_per_eV_per_atom_of_its_element": {"Y 4d": 0.046, "Ta 5d": 0.022, "N 2p": 0.009}}, "structure": {"cell": {"a": 3.171, "c": 11.07}, "sites": [["Y", "2a", 0, 0, 0], ["Ta", "2c", "1/3", "2/3", 0.25], ["N", "4f", "1/3", "2/3", 0.6331]], "relaxed_in": "r²SCAN", "starting_structure": "a guess, made by putting other elements into another crystal's structure, and relaxing or resizing it with learned potentials"}, "ground_state": {"method": "r²SCAN", "program": "our DFT code", "energy_above_hull_meV_per_atom": 24, "magnetic_order": "none"}, "notes_on_the_results": {"notes": ["Within 1.5 eV of the Fermi level the density of states, per eV and atom and averaged over about 0.1 eV, is highest (0.66) at +1.25 eV. Within 1.5 eV of the Fermi level it is lowest (0.013) at −0.10 eV.", "The remaining notes are on the crystal's structure and ground state.", "The ground state's bands, in r²SCAN, touch or overlap only slightly, and that functional can close a real gap."]}, "run_times": {"this_property": ["Our DFT code, r²SCAN single point with density of states (8 atoms, 676 k-points, 3,456-point k-mesh for the density of states): 27 s on 4 vCPUs (AMD EPYC)."]}}